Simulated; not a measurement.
{"subject": "Segregation of Ag to the Σ3 (112)[1-10] symmetric tilt boundary of Ir (fcc)", "series": ["Guests at the Σ3 (112)[1-10] symmetric tilt boundary of Ir (fcc), in which the guest changes", "Ag at the grain boundaries of Ir (fcc), in which the boundary changes", "Ag at the Σ3 (112)[1-10] symmetric tilt boundary of fcc metals, in which the host changes"], "method": "Plane-wave PAW r²SCAN, at a cutoff of 570 eV, with no spin–orbit coupling, zero-point energy or entropy. The periodic cell has 128 sites and one guest for every 0.72 nm² of the boundary, 8.6 Å from its images. Its size is fixed, and its second boundary, whose atoms are held, is 12.8 Å away. The learned potential PET-MAD proposed forms at the boundary from 20 starts. r²SCAN relaxed 5 of those forms, mostly the likeliest to be lowest. The perfect crystal, in a cell of 108 sites, was searched likewise. The starts had the guest both on sites and in holes, and an atom that it replaces goes to the perfect crystal. A guest beside a vacancy wasn't tried, and a large one may lie lower there. Relaxations ran to 0.015 eV/Å, looser than the program's default, on 5 k-points with a Gaussian smearing of 0.25 eV. Each energy is a single point on 31 k-points, at a smearing of 0.15 eV, with a search for lower electronic states, extrapolated to no smearing. In those the program solves a few k-points and interpolates to the rest, which isn't its default, and the search's trials take a coarser mesh. The other cells' meshes are about as dense. The other methods are such single points on r²SCAN's lowest structures, scaled to their own volume of Ir: PBEsol (330 eV, lengths × 0.9959) and RPBE (330 eV, lengths × 1.011). Neighbours are an element's atoms up to 1.25 times as far as its nearest. A segregation energy is a form's energy less that of the guest's lowest form in the perfect crystal, so a negative one means that the boundary binds it. Whether the guest would dissolve or precipitate isn't tested.", "known_errors": "In our tests on 14 cases in metals, twice the area moved the lowest segregation energy by 0.04 eV on average (6% of the mean size, and at most 0.20 eV), and the change in the work of separation by 0.05 eV on average (5% of the mean size, and at most 0.39 eV). Harder searches on other potentials found a form over 0.05 eV lower, in the bulk or at the boundary, in none of 40 random cases, and on the faces in 1 of 40.", "lab_check": "This sort missed its lab check, of segregation energies in metals. Differences between guests' enthalpies in one metal were off by 0.43 eV, or 139% of their measured size. The median of three of our higher-energy boundaries stood for a polycrystal. Ours is the lowest site's energy at 0 K, while a measurement is made hot, and averages over many sites.", "clean_boundary": {"method": "r²SCAN", "crystal": "fcc", "sigma": 3, "disorientation_deg": 60.0, "energy_J_m2": 0.97, "excess_volume_A": 0.23, "work_of_separation_J_m2": 4.98, "roomiest_hole_radius_A": 2.07, "roomiest_hole_radius_in_the_bulk_A": 1.92, "repeat_in_coincidence_cells": 1, "found_by": "A search of 2,336 trials on interatomic potentials, ranked by the learned PET-MAD, varied the grains' slide, the boundary's number of atoms and its repeat, at the crystal's composition. r²SCAN relaxed the lowest candidates, and this is the lowest of those that ended soundly, or the simplest that ties with it."}, "in_the_perfect_crystal": [{"form": "in place of Ir", "r²SCAN": {"site_without_the_guest": {"neighbours": "12 Ir at a mean 2.72 Å", "Voronoi_volume_A3": 14.2}, "guest_to_neighbours_A": {"Ir": [2.76, 2.76, 2.76, 2.76, 2.76, 2.76, 2.76, 2.76, 2.76, 2.76, 2.76, 2.76]}, "guest_Voronoi_volume_A3": 14.9, "largest_move_of_the_host_A": 0.04, "guest_Bader_charge_e": 0.2}}], "at_the_boundary": [{"form": "in place of Ir, 2.0 Å from the plane (the roomiest site)", "such_places_per_nm2": 11.05, "r²SCAN": {"site_without_the_guest": {"neighbours": "11 Ir at a mean 2.73 Å", "Voronoi_volume_A3": 15.3}, "guest_to_neighbours_A": {"Ir": [2.7, 2.74, 2.74, 2.75, 2.76, 2.76, 2.77, 2.77, 2.88, 2.88, 2.9]}, "guest_Voronoi_volume_A3": 16.2, "largest_move_of_the_host_A": 0.1, "guest_Bader_charge_e": 0.21, "segregation_energy_eV": -0.45}}, {"form": "in place of Ir, 0.5 Å from the plane", "such_places_per_nm2": 11.05, "r²SCAN": {"site_without_the_guest": {"neighbours": "10 Ir at a mean 2.69 Å", "Voronoi_volume_A3": 15.2}, "guest_to_neighbours_A": {"Ir": [2.65, 2.66, 2.75, 2.75, 2.75, 2.75, 2.76, 2.77, 2.8, 2.81]}, "guest_Voronoi_volume_A3": 16.2, "largest_move_of_the_host_A": 0.09, "guest_Bader_charge_e": 0.19, "segregation_energy_eV": -0.3}}, {"form": "in place of Ir, 3.7 Å from the plane", "such_places_per_nm2": 11.05, "r²SCAN": {"site_without_the_guest": {"neighbours": "12 Ir at a mean 2.72 Å", "Voronoi_volume_A3": 14.2}, "guest_to_neighbours_A": {"Ir": [2.73, 2.73, 2.73, 2.74, 2.74, 2.74, 2.75, 2.77, 2.77, 2.78, 2.79, 2.84]}, "guest_Voronoi_volume_A3": 14.8, "largest_move_of_the_host_A": 0.05, "guest_Bader_charge_e": 0.2, "segregation_energy_eV": -0.21}}, {"form": "in place of Ir, 1.4 Å from the plane", "such_places_per_nm2": 11.05, "r²SCAN": {"site_without_the_guest": {"neighbours": "11 Ir at a mean 2.68 Å", "Voronoi_volume_A3": 14.3}, "guest_to_neighbours_A": {"Ir": [2.65, 2.65, 2.72, 2.72, 2.74, 2.74, 2.74, 2.74, 2.74, 2.77, 2.77]}, "guest_Voronoi_volume_A3": 15.0, "largest_move_of_the_host_A": 0.07, "guest_Bader_charge_e": 0.17, "segregation_energy_eV": 0.01}}, {"form": "in place of Ir, 2.8 Å from the plane (the tightest site)", "such_places_per_nm2": 11.05, "r²SCAN": {"site_without_the_guest": {"neighbours": "12 Ir at a mean 2.71 Å", "Voronoi_volume_A3": 14.1}, "guest_to_neighbours_A": {"Ir": [2.72, 2.72, 2.73, 2.73, 2.74, 2.74, 2.76, 2.76, 2.77, 2.77, 2.78, 2.78]}, "guest_Voronoi_volume_A3": 14.7, "largest_move_of_the_host_A": 0.05, "guest_Bader_charge_e": 0.19, "segregation_energy_eV": 0.16}}], "lowest_form": {"segregation_energy_eV": {"r²SCAN": -0.45, "PBEsol": -0.44, "RPBE": -0.44}, "agreement": "The methods agree on the sign. In r²SCAN, PBEsol and RPBE the boundary binds the guest. They span 0.01 eV, or 2% of the largest."}, "cohesion": {"method": "The cell is parted at the weakest cut that was found for the clean boundary (others may be as weak) by 13 Å of vacuum, with a dipole correction, and relaxed. The change in the work of separation is the guest's energy on the faces less that in its lowest form at the boundary (Rice and Wang's measure), so a positive one strengthens it and a negative one embrittles it. This is ideal brittle parting, with no plasticity, and it matters only as far as the guest gathers there. r²SCAN relaxed 4 of the potential's forms on the faces.", "lab_check": "This sort passed its lab check, of the sign of a guest's effect on cohesion in metals. Most of those measurements are loose, and the size of the change is unchecked.", "with_the_guest_in_its_lowest_form_on_or_just_under_either_face": {"form": "added, 1.0 Å beyond the outermost plane of a face", "r²SCAN": {"guest_to_neighbours_A": {"Ir": [2.78, 2.78, 2.82, 2.82, 2.87]}, "largest_move_of_the_host_A": 0.04, "guest_Bader_charge_e": 0.22, "change_in_work_function_eV": -0.38, "segregation_energy_eV": -2.06}, "change_in_work_of_separation_eV_per_guest": {"r²SCAN": -1.61, "PBEsol": -1.57, "RPBE": -1.65}, "at_this_coverage": {"r²SCAN": {"J_m2": -0.36, "percent_of_the_clean_work": -7.2}}, "agreement": "The methods agree on the sign. In r²SCAN, PBEsol and RPBE it lowers the work of separation of the boundary. They span 0.08 eV, or 5% of the largest."}, "with_the_guest_left_where_that_cut_finds_it": {"form": "in place of Ir, 0.9 Å beneath the outermost plane of a face, though open to the vacuum", "r²SCAN": {"site_without_the_guest": {"neighbours": "10 Ir at a mean 2.72 Å"}, "guest_off_that_site_A": 0.43, "guest_to_neighbours_A": {"Ir": [2.65, 2.7, 2.7, 2.79, 2.79, 2.91, 2.91, 3.02, 3.12, 3.13]}, "largest_move_of_the_host_A": 0.15, "guest_Bader_charge_e": 0.19, "change_in_work_function_eV": -0.01, "segregation_energy_eV": -0.98}, "change_in_work_of_separation_eV_per_guest": {"r²SCAN": -0.52, "PBEsol": -0.45, "RPBE": -0.49}, "at_this_coverage": {"r²SCAN": {"J_m2": -0.12, "percent_of_the_clean_work": -2.3}}, "agreement": "The methods agree on the sign. In r²SCAN, PBEsol and RPBE it lowers the work of this parting, which isn't the easiest. They span 0.07 eV, or 13% of the largest."}}, "structure": {"about": "The lowest form at the boundary, relaxed in r²SCAN, in Å, from the guest outwards. The boundary is normal to z.", "cell": [[5.438, 6.66, 0.0], [-5.438, 6.66, 0.0], [0.0, 0.0, 25.569]], "atoms": "Ag 0.00 0.00 0.00; Ir 0.00 2.31 1.40; Ir 1.38 -2.30 0.54; Ir -1.38 -2.30 0.53; Ir 0.00 -1.20 2.47; Ir 2.75 -0.03 -0.13; Ir -2.75 -0.03 -0.13; Ir 1.37 2.21 -0.96; Ir -1.38 2.21 -0.96; Ir -1.37 -0.05 -2.53; Ir 1.37 -0.05 -2.53; Ir 0.00 -2.27 -1.81; Ir 1.35 1.03 3.26; Ir -1.35 1.03 3.26; Ir 2.71 2.22 1.35; Ir -2.71 2.22 1.35; Ir 2.71 -1.13 2.44; Ir -2.71 -1.13 2.44; Ir -2.70 -2.25 -1.80; Ir 2.71 -2.25 -1.80; Ir 0.00 2.16 -3.31; Ir -1.36 4.41 0.51; Ir 1.36 4.41 0.51; Ir 0.00 -4.44 1.35; Ir 0.00 4.40 -1.81; Ir -4.07 -0.05 -2.51; Ir 4.08 -0.04 -2.51; Ir 1.36 -4.49 -0.95; Ir -1.37 -4.49 -0.95; Ir -2.71 2.16 -3.32; Ir 2.72 2.16 -3.32; Ir 0.00 -0.04 -4.85; Ir -1.35 -2.28 -4.15; Ir 1.36 -2.28 -4.15; Ir 1.36 -1.19 4.75; Ir -1.36 -1.19 4.75; Ir 0.00 3.28 3.93; Ir 0.00 -3.40 3.94; Ir 4.08 1.04 3.26; Ir -4.08 1.04 3.26; Ir -2.72 -0.05 -4.87; Ir 2.72 -0.05 -4.87; Ir 0.00 -4.49 -3.32; Ir 0.00 1.04 5.59; Ir 2.71 3.27 3.91; Ir -2.72 3.27 3.91; Ir 0.00 5.53 2.44; Ir -1.36 4.38 -4.15; Ir 1.36 4.38 -4.15; Ir -1.36 2.16 -5.67; Ir 1.36 2.16 -5.67; Ir -2.72 1.04 5.59; Ir 2.72 1.04 5.59; Ir 4.08 -1.18 4.74; Ir -4.08 -1.18 4.74; Ir 0.00 6.63 -0.12; Ir 0.00 -2.29 -6.50; Ir 0.00 -1.19 7.12; Ir -1.36 3.26 6.30; Ir 1.36 3.26 6.30; Ir 1.36 -3.40 6.30; Ir -1.36 -3.40 6.30; Ir -1.36 -0.07 -7.20; Ir 1.36 -0.07 -7.20; Ir -1.36 -4.49 -5.68; Ir 1.36 -4.49 -5.68; Ir -2.72 -2.29 -6.50; Ir 2.72 -2.29 -6.50; Ir -2.72 -1.19 7.12; Ir 2.72 -1.19 7.12; Ir 0.00 4.37 -6.50; Ir 0.00 -5.61 5.59; Ir -1.36 1.03 7.93; Ir 1.36 1.03 7.93; Ir 0.00 6.62 -4.86; Ir -4.07 -0.07 -7.19; Ir 4.08 -0.07 -7.19; Ir 0.01 2.15 -8.05; Ir -2.71 2.16 -8.05; Ir 2.72 2.16 -8.05; Ir -4.08 1.03 7.93; Ir 4.08 1.03 7.93; Ir 0.00 5.47 7.12; Ir 0.01 -4.51 -8.05; Ir 0.00 3.26 8.65; Ir -1.36 -2.31 -8.88; Ir 1.36 -2.31 -8.88; Ir 0.00 -3.39 8.65; Ir 0.00 -0.07 -9.51; Ir -1.36 -1.18 9.47; Ir 1.36 -1.18 9.47; Ir -2.72 3.26 8.65; Ir 2.72 3.27 8.65; Ir -2.72 -0.07 -9.51; Ir 2.72 -0.07 -9.51; Ir -1.36 4.35 -8.88; Ir 1.36 4.35 -8.88; Ir 0.00 1.03 10.29; Ir -4.08 -1.18 9.47; Ir 4.08 -1.18 9.47; Ir -1.36 2.10 -10.35; Ir 1.36 2.10 -10.35; Ir -2.72 1.03 10.28; Ir 2.72 1.03 10.28; Ir -1.36 -4.56 -10.35; Ir 1.36 -4.56 -10.35; Ir -1.36 3.25 10.99; Ir 1.36 3.25 10.99; Ir 0.00 6.59 -9.51; Ir -1.36 -1.23 -11.43; Ir 1.36 -1.23 -11.43; Ir -1.36 -3.41 10.99; Ir 1.36 -3.41 10.99; Ir 0.00 -5.63 10.28; Ir 0.00 -1.18 11.84; Ir -4.07 -1.23 -11.43; Ir 4.08 -1.23 -11.43; Ir -2.72 -1.18 11.84; Ir 2.72 -1.18 11.84; Ir 0.00 3.26 -12.26; Ir 0.00 -3.40 -12.26; Ir -1.36 1.02 12.67; Ir 1.36 1.02 12.67; Ir -2.72 3.26 -12.26; Ir 2.72 3.26 -12.26; Ir 0.00 5.48 11.84; Ir -4.08 1.02 12.67; Ir 4.08 1.02 12.67"}, "run_times": ["relaxations with the learned potential PET-MAD, which propose the guest's sites, 3 runs (108 to 128 atoms): 66 to 194 s each on 16 vCPUs (AMD EPYC, Intel Xeon).", "r²SCAN relaxation, 4 runs (108 to 109 atoms): 135 to 880 s each on 8 vCPUs (AMD EPYC).", "r²SCAN single point, with a search for lower electronic states, in the DFT code, 6 runs (108 to 128 atoms): 302 to 2,291 s each on 16 vCPUs (AMD EPYC, AMD EPYC 9755, Intel Xeon).", "r²SCAN single point, with a search for lower electronic states, in the DFT code, 3 runs (108 to 128 atoms): 45 to 75 s each on one H200.", "PBEsol stresses of the perfect crystal, for its lattice, in the DFT code (1 atoms): 5 s on 16 vCPUs (AMD EPYC).", "PBEsol single point, with a search for lower electronic states, in the DFT code, 2 runs (108 atoms): 139 to 266 s each on 8 vCPUs (AMD EPYC).", "RPBE stresses of the perfect crystal, for its lattice, in the DFT code (1 atoms): 5 s on 16 vCPUs (AMD EPYC).", "RPBE single point, with a search for lower electronic states, in the DFT code, 2 runs (108 atoms): 145 to 245 s each on 8 vCPUs (AMD EPYC).", "r²SCAN relaxation (128 atoms): 15 s on one H200.", "r²SCAN relaxation, 7 runs (128 atoms): 232 to 410 s each on 16 vCPUs (AMD EPYC, AMD EPYC 9755, Intel Xeon, Intel Xeon 6975P-C).", "PBEsol single point, with a search for lower electronic states, in the DFT code, 3 runs (128 to 129 atoms): 28 to 29 s each on one H100.", "PBEsol single point, with a search for lower electronic states, in the DFT code, 2 runs (128 atoms): 24 to 28 s each on one H200.", "RPBE single point, with a search for lower electronic states, in the DFT code, 3 runs (128 to 129 atoms): 27 to 28 s each on one H100.", "RPBE single point, with a search for lower electronic states, in the DFT code, 2 runs (128 atoms): 25 to 26 s each on one H200.", "r²SCAN relaxation, 5 runs (128 to 129 atoms): 17 to 19 s each on one H100.", "r²SCAN single point, with a search for lower electronic states, in the DFT code, 3 runs (128 to 129 atoms): 87 to 90 s each on one H100."]}